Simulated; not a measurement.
{"property": "segregation of a dopant, solute or vacancy to a planar fault", "host": "SiC", "host_structure": "4H", "fault": "triple Shockley stacking fault (5,3) on (0 0 0 1)", "guest": "B on a site of C, at a charge of −1", "series": ["Guests on sites of C at the triple Shockley stacking fault (5,3) on (0 0 0 1) in 4H-SiC"], "definition": "A segregation energy is that of the cell with the guest at a site, less that with it at the reference, 13.5 Å from the fault's middle. A negative one means that the fault binds the guest. The fault's numbers are Zhdanov's, counted towards the Si face. The cell has a uniform background of opposite charge, and no free carriers. The record is for this charge alone, which needn't be the stable one. The fault is polar: in r²SCAN an electron's potential energy steps by −0.251 eV across it, as the height rises towards the cation face. So a negative guest lies 0.251 eV higher anywhere below the fault, until free carriers screen the step. Its energies are shifted to count from the crystal on the other side, with the repeated cell's own field taken out. Every method takes r²SCAN's step, so they agree more than they otherwise would. The perfect crystal has two unlike sites, and the reference is the lower, which is cubic. Far from the fault the hexagonal one lies 0.077 eV higher in r²SCAN, and that much of such a site's energy isn't the fault's doing.", "method": "r²SCAN in VASP 6.6.1, with plane waves and PAW, in a fixed periodic cell of 288 sites, in which the faults lie 30 Å apart and the guest 10.7 Å from its images. The learned potential PET-MAD, which knows no charge, relaxed 24 starts, with the guest or its neighbours pushed off each site. r²SCAN relaxed every atom, from each ideal site, shaken and without symmetry. It took the PAW files C, Si and B, and our own optimiser moved the atoms. Any Bader charges are critic2's, on VASP's grid, and any moments are within the PAW spheres. The plane waves had a cutoff of 500 eV, with Gaussian smearing of 0.01 eV, and energies are taken to zero width. The k-mesh was 2×2×1, shifted off Γ. Each final structure was run with and without spin, unless it had closed shells and a gap of over 0.4 eV, and the lower state kept. HSE06 and PBEsol repeated the main sites as single points on r²SCAN's structures, at 500 and 500 eV. The structures were scaled by 1.001 for PBEsol, which brings the pure host to that functional's own volume. HSE06 began from r²SCAN's spin, at the one k-point (¼, ¼, ¼) and with a coarser grid for the orbitals, and its energies add r²SCAN's change from those to its own mesh and grid. There is no spin–orbit coupling, and no vibration or temperature. Neighbours are listed out to 2.30 Å, or to 1.22 times the nearest one's distance if that is more. The clean fault's and the perfect crystal's values are from smaller cells, with their own meshes and cutoffs. VASP's warning BRMIX is harmless where it comes from starting a charged cell with neutral atoms' densities.", "known_errors": "No segregation energy has been checked against a measurement. Wider or longer cells moved ten guests' energies by 0.003 eV (3%) on average, and at most by 0.019. A search with about three times the starts, and harder shakes, changed one of 32 cases drawn at random by over 0.01 eV: an interstitial H, by 0.08. None of those guests had a lone pair. Any checks and tests that are quoted were made in another program, our DFT code, on like cells. On 33 cases in semiconductors, the two programs' segregation energies differed on average by 0.005 eV (2%) in r²SCAN and 0.004 (2%) in HSE06, and at most by 0.04 of 1.5 eV.", "segregation_energy_on_the_site_nearest_the_fault's_middle_eV": {"r2SCAN": 0.068, "HSE06": 0.065, "PBEsol": 0.07}, "agreement": "The methods agree on the sign. They span 0.005, or 7% of their mean size.", "sites": [{"height_ang": 0.94, "segregation_energy_eV": {"r2SCAN": 0.068, "HSE06": 0.065, "PBEsol": 0.07}, "r2SCAN": {"without_the_guest": {"stacking": "cubic", "neighbours_ang": "4 Si at 1.885"}, "neighbours_ang": "4 Si at 1.907", "move_off_the_site_ang": 0.0, "bader_charge_e": -2.6, "gap_on_a_mesh_that_misses_the_band_edges_eV": 2.04}}, {"height_ang": -1.58, "segregation_energy_eV": {"r2SCAN": 0.165, "HSE06": 0.161, "PBEsol": 0.168}, "r2SCAN": {"without_the_guest": {"stacking": "cubic", "neighbours_ang": "3 Si at 1.883, 1 Si at 1.888"}, "neighbours_ang": "3 Si at 1.903, 1 Si at 1.908", "move_off_the_site_ang": 0.0, "bader_charge_e": -2.6, "gap_on_a_mesh_that_misses_the_band_edges_eV": 2.09}}, {"height_ang": 3.46, "segregation_energy_eV": {"r2SCAN": 0.139}, "r2SCAN": {"without_the_guest": {"stacking": "hexagonal", "neighbours_ang": "3 Si at 1.883, 1 Si at 1.893"}, "neighbours_ang": "3 Si at 1.903, 1 Si at 1.919", "move_off_the_site_ang": 0.0, "bader_charge_e": -2.6, "gap_on_a_mesh_that_misses_the_band_edges_eV": 1.9}}, {"height_ang": -4.09, "segregation_energy_eV": {"r2SCAN": 0.228}, "r2SCAN": {"without_the_guest": {"stacking": "cubic", "neighbours_ang": "3 Si at 1.883, 1 Si at 1.888"}, "neighbours_ang": "3 Si at 1.904, 1 Si at 1.909", "move_off_the_site_ang": 0.0, "bader_charge_e": -2.6, "gap_on_a_mesh_that_misses_the_band_edges_eV": 2.01}}, {"height_ang": 13.52, "role": "the reference", "stands_at_eV": 0.0, "r2SCAN": {"without_the_guest": {"stacking": "cubic", "neighbours_ang": "4 Si at 1.885"}, "neighbours_ang": "4 Si at 1.906", "move_off_the_site_ang": 0.01, "bader_charge_e": -2.6, "gap_on_a_mesh_that_misses_the_band_edges_eV": 1.72}}, {"height_ang": -14.15, "segregation_energy_eV": {"r2SCAN": 0.328}, "r2SCAN": {"without_the_guest": {"stacking": "hexagonal", "neighbours_ang": "3 Si at 1.883, 1 Si at 1.892"}, "neighbours_ang": "3 Si at 1.902, 1 Si at 1.918", "move_off_the_site_ang": 0.0, "bader_charge_e": -2.6, "gap_on_a_mesh_that_misses_the_band_edges_eV": 1.7}}], "clean_fault_r2SCAN": {"energy_mJ_per_m2": -3.8, "expansion_along_the_normal_ang": -0.014, "volume_for_each_site_ang3": 10.31}, "perfect_crystal_r2SCAN": {"space_group": "P6_3mc (186)", "unstrained_cell_to_which_the_indices_refer": {"a_ang": 3.076, "b_ang": 3.076, "c_ang": 10.071, "alpha": 90.0, "beta": 90.0, "gamma": 120.0}, "bulk_modulus_at_fixed_shape_and_sites_GPa": 228, "unstrained_gap_on_its_own_denser_mesh_eV": 2.61}, "structures_r2SCAN": {"about": "The atoms are those nearest the guest, in Å from it, with z along the fault's normal.", "cell_ang": [[9.228, -5.328, 0.0], [0.0, 10.655, 0.0], [-1.538, -0.888, 30.199]], "at_a_height_of_0.94_ang": ["B 0.000 0.000 0.000", "Si -1.556 0.899 0.633", "Si 0.000 -1.797 0.633", "Si 1.557 0.898 0.634", "Si 0.000 0.000 -1.909", "C 1.555 2.689 0.001", "C 3.106 0.002 0.001", "C -1.551 -2.691 0.001", "C 1.551 -2.691 0.001", "C -3.106 0.002 0.000", "C -1.555 2.689 0.001", "C -1.551 -0.896 -2.545", "C 0.000 1.792 -2.545", "C 1.552 -0.896 -2.545", "C -1.556 0.898 2.546", "C 0.000 -1.797 2.546", "C 1.556 0.898 2.546", "Si 0.000 0.000 3.122"], "at_the_reference": ["B 0.000 0.000 0.000", "Si -1.557 0.899 0.632", "Si 0.000 -1.798 0.632", "Si 1.557 0.899 0.633", "Si 0.000 0.000 -1.907", "C 1.555 2.688 -0.002", "C 3.106 0.002 -0.002", "C -1.551 -2.691 -0.002", "C 1.551 -2.692 -0.002", "C -3.106 0.002 -0.002", "C -1.555 2.689 -0.002", "C -1.551 -0.896 -2.544", "C 0.000 1.790 -2.545", "C 1.550 -0.896 -2.544", "C -1.556 0.898 2.545", "C 0.000 -1.797 2.545", "C 1.556 0.899 2.545", "Si 0.000 0.000 3.120"]}, "run_times": ["r²SCAN relaxation of the perfect crystal, in VASP (8 atoms): 614 s on 16 vCPUs (AMD EPYC).", "r²SCAN relaxation of a fault, with single points of it and of the perfect crystal, in VASP, 2 runs (24 to 48 atoms): 585 to 2,014 s each on 32 vCPUs (AMD EPYC, Intel Xeon).", "a search of a guest's sites and forms on the learned potential PET-MAD (288 atoms): 265 s on 16 vCPUs (AMD EPYC).", "r²SCAN runs of the wide cell without a guest, in VASP, 2 runs (288 atoms): 906 to 6,563 s each on 32 vCPUs (AMD EPYC).", "r²SCAN relaxation and single point of a guest at one site, in VASP, 6 runs (288 atoms): 3,570 to 6,247 s each on 32 vCPUs (AMD EPYC).", "HSE06 single points on r²SCAN's structures, in VASP, 3 runs (288 atoms): 2,302 to 3,424 s each on 32 vCPUs (AMD EPYC).", "PBEsol search for the perfect crystal's volume, in VASP (8 atoms): 41 s on 16 vCPUs (AMD EPYC).", "PBEsol single points on r²SCAN's structures, in VASP, 3 runs (288 atoms): 291 to 407 s each on 32 vCPUs (AMD EPYC, Intel Xeon)."]}